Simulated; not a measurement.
{"subject": "Segregation of C to the Σ3 (110) twist boundary of Mo (bcc)", "series": ["Guests at the Σ3 (110) twist boundary of Mo (bcc), in which the guest changes", "C at the grain boundaries of Mo (bcc), in which the boundary changes", "C at the Σ3 (110) twist boundary of bcc metals, in which the host changes"], "method": "Plane-wave PAW r²SCAN, at a cutoff of 450 eV, with no spin–orbit coupling, zero-point energy or entropy. The periodic cell has 156 sites and one guest for every 0.84 nm² of the boundary, 9.5 Å from its images. Its size is fixed, and its second boundary, whose atoms are held, is 15.6 Å away. The learned potential PET-MAD proposed forms at the boundary from 179 starts. r²SCAN relaxed 19 of those forms, mostly the likeliest to be lowest. The perfect crystal, in a cell of 128 sites, was searched likewise. The starts had the guest both on sites and in holes, and an atom that it replaces goes to the perfect crystal. The boundary has more symmetry than the whole cell, so some of the forms that were relaxed may be near copies. Only the lowest of any that match is listed. A guest beside a vacancy wasn't tried, and a large one may lie lower there. Relaxations ran to 0.015 eV/Å, looser than the program's default, on 4 k-points with a Gaussian smearing of 0.25 eV. Each energy is a single point on 23 k-points, at a smearing of 0.15 eV, with a search for lower electronic states, extrapolated to no smearing. In those the program solves a few k-points and interpolates to the rest, which isn't its default, and the search's trials take a coarser mesh. The other cells' meshes are about as dense. The other methods are such single points on r²SCAN's lowest structures, scaled to their own volume of Mo: PBEsol (390 eV, lengths × 0.9932) and RPBE (390 eV, lengths × 1.008). Neighbours are an element's atoms up to 1.25 times as far as its nearest. A segregation energy is a form's energy less that of the guest's lowest form in the perfect crystal, so a negative one means that the boundary binds it. Whether the guest would dissolve or precipitate isn't tested.", "known_errors": "In our tests on 14 cases in metals, twice the area moved the lowest segregation energy by 0.04 eV on average (6% of the mean size, and at most 0.20 eV), and the change in the work of separation by 0.05 eV on average (5% of the mean size, and at most 0.39 eV). Harder searches on other potentials found a form over 0.05 eV lower, in the bulk or at the boundary, in none of 40 random cases, and on the faces in 1 of 40.", "lab_check": "This sort missed its lab check, of segregation energies in metals. Differences between guests' enthalpies in one metal were off by 0.43 eV, or 139% of their measured size. The median of three of our higher-energy boundaries stood for a polycrystal. Ours is the lowest site's energy at 0 K, while a measurement is made hot, and averages over many sites.", "clean_boundary": {"method": "r²SCAN", "crystal": "bcc", "sigma": 3, "disorientation_deg": 60.0, "energy_J_m2": 0.673, "excess_volume_A": 0.07, "work_of_separation_J_m2": 5.39, "roomiest_hole_radius_A": 1.93, "roomiest_hole_radius_in_the_bulk_A": 1.76, "repeat_in_coincidence_cells": 1, "found_by": "A search of 2,604 trials on interatomic potentials, ranked by the learned PET-MAD, varied the grains' slide, the boundary's number of atoms and its repeat, at the crystal's composition. r²SCAN relaxed the lowest candidates, and this is the lowest of those that ended soundly, or the simplest that ties with it."}, "in_the_perfect_crystal": [{"form": "interstitial", "r²SCAN": {"nearest_site_of_the_clean_cell_A": 1.58, "guest_to_neighbours_A": {"Mo": [1.94, 1.94, 2.18, 2.18, 2.18, 2.18]}, "guest_Voronoi_volume_A3": 9.2, "largest_move_of_the_host_A": 0.37, "guest_Bader_charge_e": -1.55}}, {"form": "in place of Mo", "r²SCAN": {"site_without_the_guest": {"neighbours": "14 Mo at a mean 2.91 Å", "Voronoi_volume_A3": 15.6}, "guest_off_that_site_A": 1.31, "guest_to_neighbours_A": {"Mo": [2.12, 2.12, 2.12, 2.12, 2.12]}, "guest_Voronoi_volume_A3": 13.0, "largest_move_of_the_host_A": 0.28, "guest_Bader_charge_e": -1.35, "above_the_lowest_eV": 1.39}}], "at_the_boundary": [{"form": "interstitial, on the plane", "r²SCAN": {"nearest_site_of_the_clean_cell_A": 1.84, "guest_to_neighbours_A": {"Mo": [2.04, 2.05, 2.05, 2.06, 2.2, 2.2]}, "guest_Voronoi_volume_A3": 9.3, "largest_move_of_the_host_A": 0.2, "guest_Bader_charge_e": -1.56, "segregation_energy_eV": -1.27}}, {"form": "interstitial, 1.1 Å from the plane", "r²SCAN": {"nearest_site_of_the_clean_cell_A": 1.57, "guest_to_neighbours_A": {"Mo": [1.98, 1.98, 2.16, 2.16, 2.19, 2.2]}, "guest_Voronoi_volume_A3": 9.4, "largest_move_of_the_host_A": 0.43, "guest_Bader_charge_e": -1.56, "segregation_energy_eV": -0.82}}, {"form": "interstitial, 2.2 Å from the plane", "r²SCAN": {"nearest_site_of_the_clean_cell_A": 1.43, "guest_to_neighbours_A": {"Mo": [1.97, 1.99, 2.14, 2.17, 2.18, 2.18]}, "guest_Voronoi_volume_A3": 9.3, "largest_move_of_the_host_A": 0.57, "guest_Bader_charge_e": -1.56, "segregation_energy_eV": -0.68}}, {"form": "interstitial, 2.2 Å from the plane", "r²SCAN": {"nearest_site_of_the_clean_cell_A": 1.57, "guest_to_neighbours_A": {"Mo": [1.96, 1.97, 2.17, 2.17, 2.17, 2.18]}, "guest_Voronoi_volume_A3": 9.3, "largest_move_of_the_host_A": 0.4, "guest_Bader_charge_e": -1.56, "segregation_energy_eV": -0.62}}, {"form": "interstitial, 2.2 Å from the plane", "r²SCAN": {"nearest_site_of_the_clean_cell_A": 1.56, "guest_to_neighbours_A": {"Mo": [1.96, 1.97, 2.17, 2.17, 2.18, 2.19]}, "guest_Voronoi_volume_A3": 9.3, "largest_move_of_the_host_A": 0.4, "guest_Bader_charge_e": -1.56, "segregation_energy_eV": -0.52}}, {"form": "interstitial, 2.2 Å from the plane", "r²SCAN": {"nearest_site_of_the_clean_cell_A": 1.46, "guest_to_neighbours_A": {"Mo": [1.97, 1.97, 2.16, 2.16, 2.17, 2.2]}, "guest_Voronoi_volume_A3": 9.3, "largest_move_of_the_host_A": 0.51, "guest_Bader_charge_e": -1.56, "segregation_energy_eV": -0.26}}, {"form": "interstitial, 3.4 Å from the plane", "r²SCAN": {"nearest_site_of_the_clean_cell_A": 1.57, "guest_to_neighbours_A": {"Mo": [1.93, 1.93, 2.18, 2.18, 2.19, 2.21]}, "guest_Voronoi_volume_A3": 9.3, "largest_move_of_the_host_A": 0.36, "guest_Bader_charge_e": -1.54, "segregation_energy_eV": 0.05}}], "lowest_form": {"segregation_energy_eV": {"r²SCAN": -1.27, "PBEsol": -1.25, "RPBE": -1.17}, "agreement": "The methods agree on the sign. In r²SCAN, PBEsol and RPBE the boundary binds the guest. They span 0.10 eV, or 8% of the largest."}, "cohesion": {"method": "The cell is parted at the weakest cut that was found for the clean boundary (others may be as weak) by 13 Å of vacuum, with a dipole correction, and relaxed. The change in the work of separation is the guest's energy on the faces less that in its lowest form at the boundary (Rice and Wang's measure), so a positive one strengthens it and a negative one embrittles it. This is ideal brittle parting, with no plasticity, and it matters only as far as the guest gathers there. r²SCAN relaxed 1 of the potential's forms on the faces.", "lab_check": "This sort passed its lab check, of the sign of a guest's effect on cohesion in metals. Most of those measurements are loose, and the size of the change is unchecked.", "with_the_guest_in_its_lowest_form_on_or_just_under_either_face": {"form": "added, 0.4 Å beyond the outermost plane of a face", "r²SCAN": {"guest_to_neighbours_A": {"Mo": [1.99, 1.99, 2.19, 2.19, 2.46]}, "largest_move_of_the_host_A": 0.4, "guest_Bader_charge_e": -1.42, "change_in_work_function_eV": 0.09, "segregation_energy_eV": -1.7}, "change_in_work_of_separation_eV_per_guest": {"r²SCAN": -0.43, "PBEsol": -0.36, "RPBE": -0.39}, "at_this_coverage": {"r²SCAN": {"J_m2": -0.08, "percent_of_the_clean_work": -1.5}}, "agreement": "The methods agree on the sign. In r²SCAN, PBEsol and RPBE it lowers the work of separation of the boundary. They span 0.07 eV, or 16% of the largest."}, "with_the_guest_left_where_that_cut_finds_it": "the same form"}, "structure": {"about": "The lowest form at the boundary, relaxed in r²SCAN, in Å, from the guest outwards. The boundary is normal to z.", "cell": [[7.718, 5.457, 0.0], [-7.718, 5.457, 0.0], [-1.294, -1.03, 29.101]], "atoms": "C 0.00 0.00 0.00; Mo -0.74 -1.39 -1.29; Mo 0.74 -1.42 1.27; Mo 0.69 1.47 1.24; Mo -0.69 1.50 -1.24; Mo 1.88 -0.29 -1.10; Mo -1.88 -0.31 1.10; Mo -1.93 2.42 1.12; Mo 1.94 2.44 -1.13; Mo 3.23 0.55 1.19; Mo -3.23 0.60 -1.20; Mo -0.62 0.54 3.41; Mo 0.62 0.58 -3.41; Mo 1.91 -3.06 -1.12; Mo -1.91 -3.09 1.12; Mo 1.95 -0.36 3.41; Mo -1.95 -0.32 -3.42; Mo -3.24 -2.15 -1.20; Mo 0.64 -2.16 -3.41; Mo 3.24 -2.20 1.19; Mo -0.63 -2.20 3.40; Mo -0.66 -4.03 -1.19; Mo 0.66 -4.07 1.19; Mo 0.66 4.18 1.19; Mo -0.66 4.22 -1.19; Mo 1.97 2.38 3.43; Mo -1.96 2.42 -3.43; Mo -4.50 0.55 1.18; Mo 4.50 0.60 -1.19; Mo -0.63 3.27 3.39; Mo 0.63 3.32 -3.39; Mo 3.19 -1.23 -3.39; Mo -3.19 -1.27 3.38; Mo -3.19 1.44 3.39; Mo 3.19 1.48 -3.39; Mo -1.96 -3.07 -3.43; Mo 1.96 -3.12 3.42; Mo 4.49 -2.12 -1.19; Mo -4.49 -2.17 1.19; Mo -4.52 -1.24 -3.40; Mo 4.52 -1.28 3.40; Mo 0.66 -1.29 5.62; Mo -0.66 -1.24 -5.63; Mo 4.53 1.45 3.39; Mo 0.66 1.45 5.62; Mo -4.52 1.49 -3.39; Mo -0.66 1.49 -5.63; Mo -5.79 -0.33 -1.12; Mo 5.79 -0.36 1.12; Mo -1.92 -0.37 5.61; Mo 1.92 -0.32 -5.62; Mo 0.63 -4.87 -3.40; Mo -0.63 -4.92 3.39; Mo -1.91 2.35 5.61; Mo 1.91 2.40 -5.62; Mo 3.24 0.54 5.62; Mo -3.24 0.59 -5.63; Mo 1.92 -3.05 -5.62; Mo -1.92 -3.10 5.61; Mo -5.77 -0.37 3.40; Mo 5.77 -0.33 -3.41; Mo -3.24 -2.14 -5.62; Mo 3.24 -2.19 5.61; Mo -0.66 -3.97 -5.63; Mo 0.66 -4.02 5.62; Mo 0.66 4.18 5.62; Mo -0.66 4.22 -5.63; Mo -4.48 0.53 5.62; Mo 4.48 0.58 -5.63; Mo 4.48 -2.14 -5.62; Mo -4.48 -2.19 5.61; Mo -0.64 0.53 7.84; Mo 0.63 0.58 -7.85; Mo 5.80 -0.37 5.61; Mo -5.80 -0.32 -5.62; Mo 1.94 -0.38 7.84; Mo -1.94 -0.33 -7.85; Mo 0.64 -2.15 -7.85; Mo -0.64 -2.20 7.84; Mo 1.94 2.36 7.84; Mo -1.94 2.40 -7.85; Mo -0.64 3.26 7.84; Mo 0.64 3.31 -7.85; Mo 3.20 -1.23 -7.85; Mo -3.20 -1.29 7.85; Mo -3.21 1.44 7.85; Mo 3.20 1.50 -7.85; Mo -1.94 -3.06 -7.85; Mo 1.94 -3.10 7.84; Mo -4.52 -1.24 -7.85; Mo 4.51 -1.29 7.85; Mo 4.51 1.44 7.84; Mo -4.52 1.49 -7.85; Mo 0.64 -4.87 -7.85; Mo -0.64 -4.93 7.84; Mo -5.78 -0.37 7.84; Mo 5.78 -0.33 -7.85; Mo 0.65 -1.29 10.05; Mo -0.65 -1.24 -10.07; Mo 0.65 1.44 10.05; Mo -0.65 1.49 -10.07; Mo -1.93 -0.38 10.06; Mo 1.92 -0.32 -10.08; Mo -1.93 2.35 10.06; Mo 1.92 2.40 -10.08; Mo 3.22 0.52 10.06; Mo -3.22 0.59 -10.07; Mo -1.93 -3.11 10.06; Mo 1.92 -3.05 -10.08; Mo 3.22 -2.20 10.06; Mo -3.22 -2.14 -10.07; Mo 0.65 -4.02 10.05; Mo -0.65 -3.97 -10.07; Mo 0.65 4.17 10.05; Mo -0.65 4.22 -10.07; Mo -4.50 0.53 10.06; Mo 4.49 0.59 -10.07; Mo -4.50 -2.20 10.06; Mo 4.49 -2.14 -10.07; Mo 5.79 -0.38 10.06; Mo -5.79 -0.32 -10.08; Mo -0.64 0.52 12.25; Mo 0.64 0.59 -12.30; Mo 1.92 -0.37 12.25; Mo -1.93 -0.32 -12.28; Mo -0.64 -2.21 12.25; Mo 0.64 -2.14 -12.30; Mo 1.92 2.36 12.25; Mo -1.93 2.40 -12.28; Mo -0.64 3.25 12.25; Mo 0.64 3.32 -12.30; Mo 3.21 -1.23 -12.30; Mo 1.92 -3.10 12.25; Mo -3.22 -1.31 12.32; Mo 3.21 1.49 -12.30; Mo -1.93 -3.05 -12.28; Mo -3.22 1.42 12.32; Mo -4.50 -1.23 -12.30; Mo 4.50 -1.31 12.32; Mo -4.50 1.49 -12.30; Mo 4.50 1.42 12.32; Mo -0.64 -4.94 12.25; Mo 0.64 -4.87 -12.30; Mo -5.80 -0.37 12.25; Mo 5.79 -0.32 -12.28; Mo -0.65 -1.25 -14.48; Mo -0.65 1.48 -14.48; Mo 0.64 -1.34 14.54; Mo 0.64 1.39 14.54; Mo -3.20 0.60 -14.49; Mo -3.20 -2.13 -14.49; Mo -0.65 -3.98 -14.48; Mo -0.65 4.21 -14.48; Mo 0.64 -4.07 14.54; Mo 4.51 0.60 -14.49; Mo 4.51 -2.13 -14.49; Mo -7.08 -1.34 14.54"}, "run_times": ["relaxations with the learned potential PET-MAD, which propose the guest's sites, 3 runs (128 to 156 atoms): 76 to 469 s each on 16 vCPUs (AMD EPYC, Intel Xeon).", "r²SCAN relaxation, 32 runs (128 to 157 atoms): 161 to 1,206 s each on 8 vCPUs (AMD EPYC, Intel Xeon).", "r²SCAN single point, with a search for lower electronic states, in the DFT code, 2 runs (128 to 156 atoms): 340 to 2,015 s each on 16 vCPUs (AMD EPYC).", "r²SCAN single point, with a search for lower electronic states, in the DFT code, 21 runs (129 to 157 atoms): 35 to 83 s each on one H200.", "r²SCAN single point, with a search for lower electronic states, in the DFT code (128 atoms): 37 s on one H100.", "PBEsol stresses of the perfect crystal, for its lattice, in the DFT code (1 atoms): 5 s on 16 vCPUs (AMD EPYC).", "PBEsol single point, with a search for lower electronic states, in the DFT code (129 atoms): 225 s on 16 vCPUs (AMD EPYC).", "PBEsol single point, with a search for lower electronic states, in the DFT code, 5 runs (128 to 157 atoms): 23 to 41 s each on one H200.", "RPBE stresses of the perfect crystal, for its lattice, in the DFT code (1 atoms): 4 s on 16 vCPUs (AMD EPYC).", "RPBE single point, with a search for lower electronic states, in the DFT code (129 atoms): 192 s on 16 vCPUs (AMD EPYC).", "RPBE single point, with a search for lower electronic states, in the DFT code, 5 runs (128 to 157 atoms): 22 to 41 s each on one H200.", "r²SCAN relaxation, 2 runs (156 atoms): 14 to 18 s each on one H200.", "r²SCAN relaxation (157 atoms): 606 s on 16 vCPUs (AMD EPYC)."]}